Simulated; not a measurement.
{"formula": "Mg2Pt4In3", "space_group": "Cmce", "property": "orbital make-up of the electronic states", "method": {"name": "r²SCAN, with Löwdin's projections of the states", "program": "our DFT code", "known_error": "In our tests on 61 crystals, our DFT code and VASP agreed within 0.05 eV on a centre and 1 point on a share nine times in ten, but another choice of orbitals often changes a share by 10 to 60% of itself, and typically moves a centre by 0.1 eV, or by 0.3 for an early metal's d and 0.7 for a metal's p."}, "notes": ["Our DFT code projects the states on free atoms' orbitals, made orthogonal by Löwdin's method, and our own script averages over energy, so counts and shares are approximate.", "A shell's centre is the mean energy of the middle 80% of its filled states, over all its element's atoms, and its marks are the means around their 10% and 90% points. Its count includes its share of the bonds, so a formally empty shell has one too.", "Energies are from the Fermi level, and states are counted down to −12 eV, or −17 for In 5s and In 5p. A shell may have gaps between its marks, so its centre is a mean and needn't be a level. Weight in a distant band can pull a mark far out, and the centre too.", "Densities of states are of both spins, and are converged to about 5%, except beside narrow peaks and in dips. Those at the Fermi level are averaged over about 0.1 eV, so beside a steep edge they take in its tail.", "The rest of the states lies in shells that aren't named, such as most elements' outer s, or in no orbital, as between the atoms. Most metals' empty p shells aren't projected on, so their neighbours' counts and shares take in part of that weight.", "These states are calculated without spin–orbit coupling, which would split In 5p and Pt 5d."], "values": {"filled_shells": {"Pt 5d": {"electrons_per_atom": 9.2, "centre_eV": -3.33, "lower_mark_eV": -5.0, "upper_mark_eV": -1.7}, "In 5s": {"electrons_per_atom": 1.2, "centre_eV": -6.42, "lower_mark_eV": -9.0, "upper_mark_eV": -1.8}, "In 5p": {"electrons_per_atom": 2.3, "centre_eV": -3.78, "lower_mark_eV": -7.2, "upper_mark_eV": -0.7}}, "states_at_the_fermi_level_per_eV_per_atom": 0.31, "mean_states_per_eV_per_atom_in_ranges_from_the_fermi_level": {"−1.5 to 0 eV": 0.39, "−0.3 to 0 eV": 0.35, "0 to 0.3 eV": 0.34, "0 to 1.5 eV": 0.34}, "shares_at_the_fermi_level_percent": {"In 5p": 36, "Pt 5d": 31, "In 5s": 8, "the rest": 25}, "states_at_the_fermi_level_per_eV_per_atom_of_its_element": {"Pt 5d": 0.22, "In 5s": 0.072, "In 5p": 0.33}}, "structure": {"cell": {"a": 5.771, "b": 17.383, "c": 6.889}, "sites": [["Mg", "8f", 0, 0.0924, 0.4087], ["Pt", "8e", 0.25, 0.4196, 0.25], ["Pt", "8f", 0, 0.1581, 0.0475], ["In", "4a", 0, 0, 0], ["In", "8e", 0.25, 0.261, 0.25]], "relaxed_in": "r²SCAN", "starting_structure": "a guess, made by putting other elements into a known structure and scaling its cell"}, "ground_state": {"method": "r²SCAN", "program": "our DFT code", "energy_above_hull_meV_per_atom": 153, "magnetic_order": "none"}, "notes_on_the_results": {"notes": ["Within 1.5 eV of the Fermi level the density of states, per eV and atom and averaged over about 0.1 eV, is highest (0.51) at −1.35 eV. Within 1.5 eV of the Fermi level it is lowest (0.23) at +1.45 eV."]}, "run_times": {"this_property": ["Our DFT code, r²SCAN single point with density of states (18 atoms, 245 k-points, 1,440-point k-mesh for the density of states): 2.2 min on 16 vCPUs (Intel Xeon)."]}}